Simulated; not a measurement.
{"series": "A free film of α (corundum, R-3c) Al2O3 with (10-10) faces, 12 layers of cations thick, at its crystal's own lattice, with n × (HF taken up) on each face of the cell", "what_changes": "the number n", "about": "These values are gathered from the members' own records, and the series may have further members that aren't given here. A pair of members is compared in the methods that have both. The methods disagree on it if two put it in opposite orders, each by more than any stated margin, and it's otherwise too close to tell if one is within that margin. Signs are counted likewise. A percentage is null where the mean size is within the margin. Agreement between methods doesn't show that they're right.", "quantities": [{"quantity": "the mean surface energy of its two faces, against free HF at 0 K, in J/m²", "methods_and_checks": ["Single points, in VASP unless another code is named, on r²SCAN+rVV10 structures that the learned potential PET-MAD searched, at 0 K with static nuclei. One-shot HSE06 is HSE06's energy and levels on r²SCAN+rVV10's orbitals, without self-consistency. It hasn't been checked against measurements. A search with twice the effort, from another seed, found a lower form, by over 0.02 J/m², in 3 of 34 films with an ending or moved ions that keep their phase. The largest gain was 0.09 J/m², or 8% of their mean surface energy. The records give the forms so found, but a film with no such start may have missed as much."], "members": [{"member": "n = 3", "r²SCAN+rVV10": 0.605, "r²SCAN": 0.439, "PBEsol": 0.472, "LDA": 0.46}, {"member": "n = 6", "note": "It was cut through a plane of cations, which left at least one face grooved or stepped, with its outer plane only partly filled. Its layers here are equal groups of cations in order of their heights as cut, and one may span two planes. The bare film that its change counts from lies on another cut of the crystal, so that change includes rearranging the film from one cut to the other.", "r²SCAN+rVV10": -1.123, "r²SCAN": -1.194, "PBEsol": -1.065, "LDA": -1.406}], "agreement": {"margin": 0.02, "all methods": {"on_each_member's_sign": {"agree": 2, "disagree": 0}, "on_each_pair's_order": {"agree": 1, "disagree": 0}}, "r²SCAN against r²SCAN+rVV10": {"on_each_member's_sign": {"agree": 2, "disagree": 0}, "on_each_pair's_order": {"agree": 1, "disagree": 0}, "mean_difference": -0.118, "mean_absolute_difference_as_percent_of_the_mean_size": 13.7, "mean_absolute_difference_in_changes_between_members_as_percent_of_their_mean_size": 5.5}, "PBEsol against r²SCAN+rVV10": {"on_each_member's_sign": {"agree": 2, "disagree": 0}, "on_each_pair's_order": {"agree": 1, "disagree": 0}, "mean_difference": -0.0375, "mean_absolute_difference_as_percent_of_the_mean_size": 11.1, "mean_absolute_difference_in_changes_between_members_as_percent_of_their_mean_size": 11.1}, "LDA against r²SCAN+rVV10": {"on_each_member's_sign": {"agree": 2, "disagree": 0}, "on_each_pair's_order": {"agree": 1, "disagree": 0}, "mean_difference": -0.214, "mean_absolute_difference_as_percent_of_the_mean_size": 24.8, "mean_absolute_difference_in_changes_between_members_as_percent_of_their_mean_size": 8.0}}}, {"quantity": "the film's energy over the compound's usual crystal, against free HF at 0 K, in meV per cation", "methods_and_checks": ["Single points, in VASP unless another code is named, on r²SCAN+rVV10 structures that the learned potential PET-MAD searched, at 0 K with static nuclei. One-shot HSE06 is HSE06's energy and levels on r²SCAN+rVV10's orbitals, without self-consistency. It hasn't been checked against measurements. A search with twice the effort, from another seed, found a lower form, by over 0.02 J/m², in 3 of 34 films with an ending or moved ions that keep their phase. The largest gain was 0.09 J/m², or 8% of their mean surface energy. The records give the forms so found, but a film with no such start may have missed as much."], "members": [{"member": "n = 3", "r²SCAN+rVV10": 96.9, "r²SCAN": 70.3, "PBEsol": 75.6, "LDA": 73.7}, {"member": "n = 6", "note": "It was cut through a plane of cations, which left at least one face grooved or stepped, with its outer plane only partly filled. Its layers here are equal groups of cations in order of their heights as cut, and one may span two planes. The bare film that its change counts from lies on another cut of the crystal, so that change includes rearranging the film from one cut to the other.", "r²SCAN+rVV10": -179.9, "r²SCAN": -191.2, "PBEsol": -170.5, "LDA": -225.1}], "agreement": {"margin": 3.0, "all methods": {"on_each_member's_sign": {"agree": 2, "disagree": 0}, "on_each_pair's_order": {"agree": 1, "disagree": 0}}, "r²SCAN against r²SCAN+rVV10": {"on_each_member's_sign": {"agree": 2, "disagree": 0}, "on_each_pair's_order": {"agree": 1, "disagree": 0}, "mean_difference": -18.9, "mean_absolute_difference_as_percent_of_the_mean_size": 13.7, "mean_absolute_difference_in_changes_between_members_as_percent_of_their_mean_size": 5.5}, "PBEsol against r²SCAN+rVV10": {"on_each_member's_sign": {"agree": 2, "disagree": 0}, "on_each_pair's_order": {"agree": 1, "disagree": 0}, "mean_difference": -5.95, "mean_absolute_difference_as_percent_of_the_mean_size": 11.1, "mean_absolute_difference_in_changes_between_members_as_percent_of_their_mean_size": 11.1}, "LDA against r²SCAN+rVV10": {"on_each_member's_sign": {"agree": 2, "disagree": 0}, "on_each_pair's_order": {"agree": 1, "disagree": 0}, "mean_difference": -34.2, "mean_absolute_difference_as_percent_of_the_mean_size": 24.7, "mean_absolute_difference_in_changes_between_members_as_percent_of_their_mean_size": 7.9}}}, {"quantity": "the energy of the change from the bare film, against free HF at 0 K, in eV for each (HF taken up)", "methods_and_checks": ["Single points, in VASP unless another code is named, on r²SCAN+rVV10 structures that the learned potential PET-MAD searched, at 0 K with static nuclei. One-shot HSE06 is HSE06's energy and levels on r²SCAN+rVV10's orbitals, without self-consistency. It hasn't been checked against measurements. A search with twice the effort, from another seed, found a lower form, by over 0.02 J/m², in 3 of 34 films with an ending or moved ions that keep their phase. The largest gain was 0.09 J/m², or 8% of their mean surface energy. The records give the forms so found, but a film with no such start may have missed as much."], "members": [{"member": "n = 3", "r²SCAN+rVV10": -2.632, "r²SCAN": -2.512, "PBEsol": -2.336, "LDA": -2.738}, {"member": "n = 6", "note": "It was cut through a plane of cations, which left at least one face grooved or stepped, with its outer plane only partly filled. Its layers here are equal groups of cations in order of their heights as cut, and one may span two planes. The bare film that its change counts from lies on another cut of the crystal, so that change includes rearranging the film from one cut to the other.", "r²SCAN+rVV10": -2.423, "r²SCAN": -2.302, "PBEsol": -2.152, "LDA": -2.564}], "agreement": {"margin": 0.03, "all methods": {"on_each_member's_sign": {"agree": 2, "disagree": 0}, "on_each_pair's_order": {"agree": 1, "disagree": 0}}, "r²SCAN against r²SCAN+rVV10": {"on_each_member's_sign": {"agree": 2, "disagree": 0}, "on_each_pair's_order": {"agree": 1, "disagree": 0}, "mean_difference": 0.121, "mean_absolute_difference_as_percent_of_the_mean_size": 4.8, "mean_absolute_difference_in_changes_between_members_as_percent_of_their_mean_size": 0.5}, "PBEsol against r²SCAN+rVV10": {"on_each_member's_sign": {"agree": 2, "disagree": 0}, "on_each_pair's_order": {"agree": 1, "disagree": 0}, "mean_difference": 0.284, "mean_absolute_difference_as_percent_of_the_mean_size": 11.2, "mean_absolute_difference_in_changes_between_members_as_percent_of_their_mean_size": 12.0}, "LDA against r²SCAN+rVV10": {"on_each_member's_sign": {"agree": 2, "disagree": 0}, "on_each_pair's_order": {"agree": 1, "disagree": 0}, "mean_difference": -0.123, "mean_absolute_difference_as_percent_of_the_mean_size": 4.9, "mean_absolute_difference_in_changes_between_members_as_percent_of_their_mean_size": 16.7}}}, {"quantity": "the mean surface stress, in N/m", "methods_and_checks": ["Single points, in VASP unless another code is named, on r²SCAN+rVV10 structures that the learned potential PET-MAD searched, at 0 K with static nuclei. One-shot HSE06 is HSE06's energy and levels on r²SCAN+rVV10's orbitals, without self-consistency. It hasn't been checked against measurements. A search with twice the effort, from another seed, found a lower form, by over 0.02 J/m², in 3 of 34 films with an ending or moved ions that keep their phase. The largest gain was 0.09 J/m², or 8% of their mean surface energy. The records give the forms so found, but a film with no such start may have missed as much."], "members": [{"member": "n = 3", "r²SCAN+rVV10": 0.71}, {"member": "n = 6", "note": "It was cut through a plane of cations, which left at least one face grooved or stepped, with its outer plane only partly filled. Its layers here are equal groups of cations in order of their heights as cut, and one may span two planes. The bare film that its change counts from lies on another cut of the crystal, so that change includes rearranging the film from one cut to the other.", "r²SCAN+rVV10": -1.04}]}]}